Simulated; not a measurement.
{"formula": "Mn4Rh8Ga3Ge", "space_group": "R-3m", "property": "Bader charges", "method": {"name": "r²SCAN, with Bader's analysis of the density", "program": "our DFT code", "known_error": "In our tests on over 100 crystals, our DFT code's and VASP's mean charges of an element differed by 0.01 e in the median, and by about 0.3 e at most, in perchlorates, where our DFT code's match a calculation with all the electrons."}, "notes": ["Sites are numbered by element in the order of the structure's list, and are given only where an element's atoms differ by 0.05 e or more.", "A Bader charge is not an oxidation state: in a salt it's usually smaller, and in an alloy it also counts how the atoms share the space.", "Our own script averages the atoms' charges, and gives any maximum of the density on a bond between two like atoms of a non-metal or metalloid to those atoms.", "Electrons between the atoms, as in an electride, count as an atom's unless the density has a maximum there.", "The remaining notes are on the crystal's structure and ground state.", "r²SCAN can give a metal moments that are too large, or that the real one lacks, and can choose the wrong order."], "caution": "The crystal's structure or ground state is in some doubt; see the notes after the results.", "values": {"mean_charges_e": {"Mn": 0.87, "Rh": -0.68, "Ga": 0.54, "Ge": 0.36}, "charges_of_unlike_sites_e": {"Rh1": -0.72, "Rh2": -0.62, "Rh3": -0.71, "Rh4": -0.69}, "mean_basin_volumes_Å3": {"Mn": 9.9, "Rh": 16.5, "Ga": 11.3, "Ge": 12.6}}, "structure": {"cell": {"a": 4.258, "c": 41.723}, "sites": [["Mn", "6c", 0, 0, 0.1243], ["Mn", "6c", 0, 0, 0.375], ["Rh", "6c", 0, 0, 0.0627], ["Rh", "6c", 0, 0, 0.1868], ["Rh", "6c", 0, 0, 0.3125], ["Rh", "6c", 0, 0, 0.4383], ["Ga", "3a", 0, 0, 0], ["Ga", "6c", 0, 0, 0.2502], ["Ge", "3b", 0, 0, 0.5]], "relaxed_in": "r²SCAN", "starting_structure": "a guess, made by putting other elements into another crystal's structure, and relaxing or resizing it with learned potentials"}, "ground_state": {"method": "r²SCAN", "program": "our DFT code", "energy_above_hull_meV_per_atom": 0, "magnetic_order": "ferromagnetic", "kind_of_order_is_decided_in_this_method": false}, "notes_on_the_results": {"notes": ["The remaining notes are on the crystal's structure and ground state.", "The magnetic order is undecided, since the lowest states are too close to rank with confidence."]}, "run_times": {"this_property": ["Our DFT code, r²SCAN single point with Bader charges (16 atoms, 1,024 k-points, spin-polarised): 70 s on 16 vCPUs (AMD EPYC)."]}}